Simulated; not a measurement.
{"series": "Pairs of Y on a site of Al with a defect on a site of N in wurtzite AlN, at the charge +1", "what_changes": "the partner", "about": "These values are gathered from the members' own records, and the series may have further members that aren't given here. A pair of members is compared in the methods that have both. The methods disagree on it if two put it in opposite orders, each by more than any stated margin, and it's otherwise too close to tell if one is within that margin. Signs are counted likewise. A percentage is null where the mean size is within the margin. Agreement between methods doesn't show that they're right.", "quantities": [{"quantity": "the relaxation volume with the Fermi level tied to the conduction band's edge, in Å³", "methods_and_checks": ["Plane-wave PAW DFT, from supercells' stresses, with each method on its own lattice. Against measurements, and as a share of their mean size, HSE06 missed the volumes of 12 dopants in Si, Ge, GaAs and diamond by 20% on average, the pressure shifts of 16 levels in Si, Ge, GaAs and InP by 19%, and the traceless dipoles of 6 defects in Si and diamond by 26%, with every clear sign right. Most of those levels' shifts are largely the band's own. No other host was checked, and so no oxide or nitride."], "members": [{"member": "O on a site of N", "HSE06": 17.8, "DD-r²SCAN": 17.8, "r²SCAN": 17.8}, {"member": "a vacancy of N", "HSE06": 16.1, "DD-r²SCAN": 16.3, "r²SCAN": 16.2}], "agreement": {"margin": 0.7, "all methods": {"on_each_member's_sign": {"agree": 2, "disagree": 0}, "on_each_pair's_order": {"agree": 1, "disagree": 0}}, "DD-r²SCAN against HSE06": {"on_each_member's_sign": {"agree": 2, "disagree": 0}, "on_each_pair's_order": {"agree": 1, "disagree": 0}, "mean_difference": 0.1, "mean_absolute_difference_as_percent_of_the_mean_size": 0.6, "mean_absolute_difference_in_changes_between_members_as_percent_of_their_mean_size": 11.8}, "r²SCAN against HSE06": {"on_each_member's_sign": {"agree": 2, "disagree": 0}, "on_each_pair's_order": {"agree": 1, "disagree": 0}, "mean_difference": 0.05, "mean_absolute_difference_as_percent_of_the_mean_size": 0.3, "mean_absolute_difference_in_changes_between_members_as_percent_of_their_mean_size": 5.9}}}]}